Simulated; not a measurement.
{"property": "nucleation of a metal on a surface: a small cluster, flat against heaped", "metal": "Mo", "atoms": 3, "substrate": "bare monoclinic ZrO₂(-111)", "series": ["Mo clusters on bare monoclinic ZrO₂(-111), by the number of atoms", "Clusters of 3 atoms on bare monoclinic ZrO₂(-111), by the metal", "Clusters of 3 Mo atoms, by the substrate"], "slab": "The slab was cut from the bulk crystal, with 3 trilayers, of which the lowest is held. Its back is bare and relaxed. Its cell has 108 atoms.", "method": "Plane-wave PAW DFT, with a dipole correction, a 2×2 k-mesh and 0.03 eV of Gaussian smearing, from which the energies are extrapolated to none. r²SCAN+rVV10 (cutoff 570 eV) chose the structures. PBEsol (510 eV) and rev-vdW-DF2 (510 eV) relaxed those again wherever they give a value, with no wider search. All are on r²SCAN+rVV10's lattice. In the DFT code each final energy had a search for lower electronic states with collinear spins, which doesn't try every magnetic order. There is no spin–orbit, zero-point or thermal term, and no vibrations were calculated. The free atom is in each method's lowest state, which needn't be the real atom's.", "search": "The learned potentials PET-MAD-S v1.6.0 and PET-OMat-S v1.0.0 (with D3) and a third one relaxed 370 random, grown and altered starts, and any that split or came within 4.3 Å of its periodic image was dropped. r²SCAN+rVV10 at 450 eV on a 1×1 k-mesh shifted off Γ began to relax 19 of their low structures, and went on with 10, of which 3 had the full settings. A potential also chose some of the relaxations' steps, but every structure here ends on DFT's own forces (at most 0.06 eV/Å, or 0.08 in the other relaxed methods). The lone adatom was relaxed from a structure that another search had found.", "definitions": "A cluster is heaped if an atom sits on top of others, or stands over 1.2 Å above one and clearly further from the slab, so an upright one counts. Any other is called flat, and can be tilted, puckered or even three-dimensional. Either may be a saddle. One under which a bond of the slab has parted counts apart, as reacted. Reactions, alloying and defects weren't searched for. But for their difference, the energies are of the lower of flat and heaped, and a positive binding is a gain.", "known_errors": "This method missed our own marks against measurements. In r²SCAN+rVV10, dimers' binding on metals had a median error of 47% (0.09 eV; always guessing the measured median gives 34%), too strong in 6 of 14, with the right sign in 10 of 11 changes over 0.1 eV. Lone atoms' binding, nearly all on metals, had a median error of 26% (0.53 eV; always guessing the measured median gives 15%), too strong in 21 of 26, with the right sign in 48 of 62 changes over 0.1 eV. Whether the flat cluster of six is the lower gave the observed wetting in 50 of 59 pairs, and wrongly said 'wets' in 9 and 'does not wet' in 0, while guessing that metals alone are wetted gets 50. No nitride, silica or passivated face was among these. A search of twice the effort from another seed, on 25 random pairs of this sort, ended over 0.1 eV lower for 8 of 129 structures and as much higher for 1 (by at most 1.2 eV, or 11% of that one's binding against free atoms). It found 6 forms that the first hadn't, and missed 3. With a denser mesh (and a metal one layer thicker) or a wider sheet, the binding per atom of 12 clusters of four against free atoms moved by at most 0.09 eV (2%). Heaped less flat moved by at most 0.11 eV (10% of its mean size), but for one case whose new search missed the lowest heap, by 2.0 eV.", "doubts": ["Some of these results are doubtful; see the notes after them."], "note": "Its flat form's atoms differ in height by 1.0 Å, so that form isn't a level layer.", "energies_eV": {"binding per atom, against lone adatoms": {"r²SCAN+rVV10": 1.83, "PBEsol": 2.09, "rev-vdW-DF2": 2.08}, "binding of the last atom, against a lone adatom": {"r²SCAN+rVV10": 2.69, "PBEsol": 2.96, "rev-vdW-DF2": 2.85}, "energy per atom over the bulk metal": {"r²SCAN+rVV10": 2.88, "PBEsol": 2.88, "rev-vdW-DF2": 2.76}, "binding per atom, against free atoms": {"r²SCAN+rVV10": 3.11, "PBEsol": 4.24, "rev-vdW-DF2": 3.99}}, "agreement_on_the_sign": {"binding per atom, against lone adatoms": "all 3 methods agree"}, "structures_in_r²SCAN+rVV10": {"surface_cell_ang": [[11.97, 0.0], [-4.98, 11.11]], "flat": {"shape": "planar", "raised_atoms": 0, "distances_between_neighbours_ang": [2.16, 2.25, 2.87], "each_atom's_nearest_in_the_slab_ang": ["O 2.13, O 2.23", "O 2.07, O 2.15", "Zr 3.03, O 3.33, O 3.34"], "heights_over_the_clean_slab's_highest_atom_but_H_ang": [0.77, 0.77, 1.81], "largest_move_of_a_slab_atom_but_H_ang": 0.28, "bader_charge_e": 0.68, "atoms'_Hirshfeld_moments_muB": [0.7, -0.6, 0.0], "moment_of_the_cell_muB": 0.0, "highest_filled_and_lowest_empty_level_on_the_mesh_from_the_vacuum_eV": [-4.0, -2.98], "binding_within_the_cluster_lifted_off_and_frozen_eV": 4.08, "binding_of_that_frozen_cluster_to_the_slab_eV": 5.25, "distance_to_its_periodic_image_ang": 9.9, "atoms_from_its_middle_ang": ["Mo 0.66 1.33 -0.34", "Mo 0.20 -1.51 -0.35", "Mo -0.86 0.19 0.69"], "nearest_slab_atoms_ang": ["O -0.46 -1.25 -2.29", "O 0.28 1.23 -2.44", "O -0.12 -3.53 -1.02", "O 0.49 3.43 -1.06", "Zr 1.61 -0.58 -2.44", "Zr 1.70 2.85 -2.67", "Zr -1.84 -2.90 -2.05", "Zr -1.73 0.58 -2.18", "O -2.93 -1.05 -1.62"]}, "heaped": {"shape": "planar", "raised_atoms": 1, "distances_between_neighbours_ang": [2.19, 2.22, 2.54], "each_atom's_nearest_in_the_slab_ang": ["O 2.14", "O 2.10, O 2.14", "O 3.80"], "heights_over_the_clean_slab's_highest_atom_but_H_ang": [1.18, 0.86, 2.8], "largest_move_of_a_slab_atom_but_H_ang": 0.51, "bader_charge_e": 0.54, "atoms'_Hirshfeld_moments_muB": [-0.7, -0.3, 0.8], "moment_of_the_cell_muB": 0.0, "highest_filled_and_lowest_empty_level_on_the_mesh_from_the_vacuum_eV": [-4.06, -3.25], "binding_within_the_cluster_lifted_off_and_frozen_eV": 4.03, "binding_of_that_frozen_cluster_to_the_slab_eV": 4.02, "distance_to_its_periodic_image_ang": 10.5, "atoms_from_its_middle_ang": ["Mo 0.86 1.03 -0.44", "Mo -0.82 -0.84 -0.75", "Mo -0.04 -0.19 1.19"], "nearest_slab_atoms_ang": ["O -2.68 -1.41 -1.55", "O 0.04 -2.44 -1.88", "O 1.04 1.15 -2.57", "O -0.72 -0.47 -3.59", "Zr 1.40 -0.93 -2.75", "O 3.40 2.16 -1.56", "Zr -1.70 -2.40 -3.21", "Zr -1.08 1.58 -2.91", "Zr 1.96 3.19 -2.54"]}}, "lone_adatom": {"binding_against_the_free_atom_eV": {"r²SCAN+rVV10": 1.28, "PBEsol": 2.15, "rev-vdW-DF2": 1.92}, "in_r²SCAN+rVV10": {"each_atom's_nearest_in_the_slab_ang": ["O 2.02, O 2.07"], "heights_over_the_clean_slab's_highest_atom_but_H_ang": [0.42], "largest_move_of_a_slab_atom_but_H_ang": 0.52, "bader_charge_e": 0.52, "atoms'_Hirshfeld_moments_muB": [1.8], "moment_of_the_cell_muB": 2.0, "highest_filled_and_lowest_empty_level_on_the_mesh_from_the_vacuum_eV": [-4.02, -2.95]}}, "free_atom's_unpaired_electrons": {"r²SCAN+rVV10": 6.0, "PBEsol": 6.0, "rev-vdW-DF2": 6.0, "HSE06+D3(BJ)": 6.0}, "bulk_metal_cohesive_energy_eV": {"r²SCAN+rVV10": 5.99, "PBEsol": 7.12, "rev-vdW-DF2": 6.76}, "clean_slab_in_r²SCAN+rVV10": {"band_edges_from_the_vacuum_on_a_2x2_mesh_through_Gamma_eV": [-6.85, -2.73]}, "other_runs": "Those of the lone adatom, the clean slab and the other references are in this pair's record of two atoms, and each smaller cluster's in its own.", "notes_on_the_results": {"doubts": ["With 3 Mo, a heaped structure that was about 0.7 eV lower on the rough settings didn't keep that form as it was relaxed further. So the heaped one that is left lies high, and the energies that would rest on it are left out.", "With 1 Mo a reacted structure lies lower in r²SCAN+rVV10, so the intact ones that the energies use are only metastable."]}, "run_times": ["relaxations with a learned potential, and not DFT, 4 runs (111 atoms): 1 to 18 s each on one shared H100.", "search for a cluster's structures on the learned potential PET-MAD-S v1.6.0 (111 atoms): 911 s on 8 vCPUs (AMD EPYC).", "search for a cluster's structures on the learned potential PET-OMat-S v1.0.0 (111 atoms): 770 s on 8 vCPUs (AMD EPYC).", "r²SCAN+rVV10 points of a first look at a cluster, in the DFT code, 9 runs (111 atoms): 522 to 1,300 s each on 8 vCPUs (AMD EPYC, AMD EPYC 9755, Intel Xeon).", "r²SCAN+rVV10 points of a first look at a cluster (first steps chosen on PET-OMat-S v1.0.0, corrected to them), in the DFT code, 5 runs (111 atoms): 510 to 1,644 s each on 8 vCPUs (AMD EPYC, AMD EPYC 9755, Intel Xeon).", "r²SCAN+rVV10 points of a first look at a cluster (first steps chosen on PET-MAD-S v1.6.0, corrected to them), in the DFT code, 5 runs (111 atoms): 635 to 1,460 s each on 8 vCPUs (AMD EPYC, AMD EPYC 9755, Intel Xeon).", "r²SCAN+rVV10 points that relax a cluster, in the DFT code, 7 runs (111 atoms): 579 to 4,756 s each on 8 vCPUs (AMD EPYC, AMD EPYC 9755, Intel Xeon).", "r²SCAN+rVV10 points that relax a cluster (first steps chosen on PET-OMat-S v1.0.0, corrected to them), in the DFT code (111 atoms): 1,120 s on 8 vCPUs (AMD EPYC 9755).", "r²SCAN+rVV10 points that relax a cluster (first steps chosen on PET-MAD-S v1.6.0, corrected to them), in the DFT code, 2 runs (111 atoms): 481 to 1,590 s each on 8 vCPUs (AMD EPYC, Intel Xeon).", "r²SCAN+rVV10 points that relax a cluster, with the search for lower states, in the DFT code, 2 runs (111 atoms): 555 to 842 s each on 16 vCPUs (AMD EPYC).", "r²SCAN+rVV10 points that relax a cluster, with the search for lower states (first steps chosen on PET-MAD-S v1.6.0, corrected to them), in the DFT code (111 atoms): 2,011 s on 16 vCPUs (AMD EPYC).", "PBEsol points that relax a cluster, with the search for lower states, in the DFT code (111 atoms): 1,058 s on 16 vCPUs (Intel Xeon).", "rev-vdW-DF2 points that relax a cluster, with the search for lower states, in the DFT code (111 atoms): 793 s on 16 vCPUs (AMD EPYC).", "r²SCAN+rVV10 single points of a cluster lifted off its slab, with the search for lower states, in the DFT code, 2 runs (3 atoms): 141 to 420 s each on 8 vCPUs (AMD EPYC, Intel Xeon).", "PBEsol points that relax a cluster, with the search for lower states (first steps chosen on PET-MAD-S v1.6.0, corrected to them), in the DFT code (111 atoms): 3,921 s on 16 vCPUs (Intel Xeon).", "rev-vdW-DF2 points that relax a cluster, with the search for lower states (first steps chosen on PET-MAD-S v1.6.0, corrected to them), in the DFT code (111 atoms): 2,131 s on 16 vCPUs (AMD EPYC)."]}